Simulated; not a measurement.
{"subject": "Diffusion of Rh's own atoms along the coincidence interface of Rh(111) with O-terminated α-quartz SiO2(0001)", "series": ["Solutes and the host's own atoms diffusing along the coincidence interface of Rh(111) with O-terminated α-quartz SiO2(0001), in which the moving element changes", "Diffusion of the host's own atoms along interfaces of Rh (fcc), in which the liner or cap changes"], "method": "Plane-wave PAW r²SCAN, at a cutoff of 540 eV, with no spin–orbit coupling, zero-point energy, tunnelling or entropy. The periodic cell has 160 sites and one defect, 9.7 Å from its images. Its size is fixed, as are the atoms at its second interface, 14.8 Å away through the Rh and 11.1 Å on the other side. The perfect crystal's cell has 108 sites, and meshes that are about as dense. A learned potential proposed the defect's forms and the hops between them, some of several atoms at once, from 4.5 Å into the Rh, where heights are negative, to 1.0 Å beyond the interface. An optimiser of ours then relaxed on r²SCAN's forces the forms that might be lowest, and the forms and saddles of the lowest routes, aiming at 0.03 eV/Å, on 6 k-points and with a Gaussian smearing of 0.25 eV. Those runs had no spin. For some lesser hop it found only a path that stays under the route's top, and no saddle. Each relaxed hop was traced from end to end, in steps that move no atom by more than about 1 Å, so a short one may have no points but its ends and its top. No frequencies were calculated. Each energy is a single point on 28 k-points, with a search for lower electronic states, extrapolated from a smearing of 0.15 eV. There the program solves a few k-points and interpolates to the rest, and the search's trials take a coarser mesh. The other methods are such single points on r²SCAN's deciding structures, on 28 k-points, scaled to their own volume of Rh: PBEsol (510 eV, lengths × 0.9943) and RPBE (510 eV, lengths × 1.0142). Lengths, charges and moments are r²SCAN's. A route is a chain of hops that carries the defect on without end, at least partly along the named direction, and its migration barrier is its highest point over that defect's lowest form. An activation energy adds the cost of forming that defect, with the host's atoms taken from or given to the perfect crystal.", "known_errors": "In random cases without a gap, a second search, twice as hard and on another potential, changed the easiest direction's value by 0.03 eV on average (2% of the mean value), and by over 0.1 eV in 4 of 32, and the other direction's by 0.02 eV on average (1% of the mean value), and by over 0.1 eV in 3 of 32. In tests, mostly of metals' grain boundaries, a new search in a cell of about twice the area changed the easiest direction's value by 0.15 eV on average (8% of the mean value), and by over 0.1 eV in 7 of 12, and the other direction's by 0.13 eV on average (6% of the mean value), and by over 0.1 eV in 3 of 11. One ordered boundary or interface at 0 K isn't a real one, which is more disordered and has many routes.", "lab_check": "This sort missed its lab check, of activation energies along wires' interfaces. Differences between liners or caps were off by 0.39 eV, or 128% of their measured size. Real liners and caps are often amorphous, and ours are crystals.", "clean_interface": {"method": "r²SCAN", "surface_cells_of_wire_and_partner": [13, 4], "angle_between_their_shortest_lattice_vectors_deg": 13.9, "wire_strain_percent": 0, "partner_principal_strains_percent": [-1.5, -1.5], "wire_thickness_A": 14.8, "partner_thickness_A": 11.1, "wire_atoms_in_a_full_layer": 13, "wire_atoms_added_at_the_interface": 1, "wires_outer_layers": [{"atoms": 1, "spacing_from_the_partners_first_layer_A": -0.61}, {"atoms": 13, "spacing_from_the_partners_first_layer_A": 1.71}], "pairs_across_the_interface": {"Rh-O": {"shortest_A": 1.97, "within_2.5_A": {"pairs_per_nm2": 20.9, "mean_A": 2.13}}, "Rh-Si": {"shortest_A": 2.73, "within_3.04_A": {"pairs_per_nm2": 3.7, "mean_A": 2.9}}}, "work_of_parting_one_layer_within_the_wire_J_m2": 4.72, "found_by": "learned potentials' searches over translations and the number of the wire's atoms, with the lowest forms relaxed in r²SCAN. The orientation and termination were chosen, and the interface was kept sharp."}, "doubts": ["Some of these results are doubtful; see the notes after them."], "in_the_perfect_crystal": [{"defect": "the Rh vacancy", "searched": {"PET-MAD": {"starts": 5, "forms": 1, "paths": 1}, "r²SCAN": {"forms": 1, "paths": 1}}, "forms": [{"form": "A", "emptiest_Rh_site_before_it_was_emptied": {"neighbours_A": {"Rh": [2.69, 2.69, 2.69, 2.69, 2.69, 2.69, 2.69, 2.69, 2.69, 2.69, 2.69, 2.69]}, "next_atom_beyond_those_A": 3.8, "Voronoi_volume_A3": 13.7}, "nearest_atom_to_that_site_now_A": 2.64, "over_the_lowest_form_eV": {"r²SCAN": 0.0}}], "formation_energy_eV": {"r²SCAN": 1.81, "PBEsol": 2.05, "RPBE": 1.7}, "main_hops": [{"hop": 1, "between_forms": ["A", "A"], "atoms_that_move_A": [["Rh", 2.6]], "Rh_at_the_top": {"neighbours_A": {"Rh": [2.46, 2.46, 2.46, 2.46, 2.9, 2.9, 2.9, 2.9]}, "next_atom_beyond_those_A": 3.53, "Voronoi_volume_A3": 17.2, "Bader_charge_e": 0.08}, "top_over_its_two_ends_eV": {"r²SCAN": [1.89, 1.89]}, "top_over_the_lowest_form_eV": {"r²SCAN": 1.89}}], "lowest_route_in_any_direction": {"hops_in_a_repeat": 1, "repeat_A": 2.69, "highest_hop": 1, "migration_barrier_eV": {"r²SCAN": 1.89, "PBEsol": 2.03, "RPBE": 1.74}}}, {"defect": "the Rh interstitial", "searched": {"PET-MAD": {"starts": 40, "forms": 3, "paths": 820}, "r²SCAN": {"forms": 3, "paths": 1, "further_tops_looked_at": 4}}, "forms": [{"form": "A", "Rh_atom_farthest_off_a_site": {"neighbours_A": {"Rh": [2.32, 2.32, 2.32, 2.32, 2.32, 2.32]}, "next_atom_beyond_those_A": 3.26, "Voronoi_volume_A3": 12.1, "from_the_nearest_Rh_site_A": 1.9, "Bader_charge_e": -0.0}, "host_atoms_well_off_their_sites": 1, "over_the_lowest_form_eV": {"r²SCAN": 0.0}}, {"form": "B", "Rh_atom_farthest_off_a_site": {"neighbours_A": {"Rh": [2.17, 2.36, 2.36, 2.37, 2.37, 2.73, 2.86, 2.87, 2.88, 2.88]}, "next_atom_beyond_those_A": 3.76, "Voronoi_volume_A3": 12.3, "from_the_nearest_Rh_site_A": 1.09, "Bader_charge_e": -0.01}, "host_atoms_well_off_their_sites": 2, "over_the_lowest_form_eV": {"r²SCAN": 0.24}}], "formation_energy_eV": {"r²SCAN": 6.5, "PBEsol": 7.09, "RPBE": 5.99}, "main_hops": [{"hop": 1, "between_forms": ["B", "A"], "atoms_that_move_A": [["Rh", 0.81]], "Rh_at_the_top": {"neighbours_A": {"Rh": [2.18, 2.33, 2.34, 2.34, 2.35, 2.58]}, "next_atom_beyond_those_A": 2.95, "Voronoi_volume_A3": 12.1, "Bader_charge_e": -0.0}, "top_over_its_two_ends_eV": {"r²SCAN": [0.02, 0.26]}, "top_over_the_lowest_form_eV": {"r²SCAN": 0.26}}], "lowest_route_in_any_direction": {"hops_in_a_repeat": 2, "repeat_A": 3.8, "highest_hop": 1, "migration_barrier_eV": {"r²SCAN": 0.26, "PBEsol": 0.18, "RPBE": 0.19}}}], "at_the_interface": [{"defect": "the Rh vacancy", "searched": {"PET-MAD": {"starts": 58, "forms": 61, "paths": 469}, "r²SCAN": {"forms": 15, "paths": 7, "further_tops_looked_at": 17}}, "forms": [{"form": "A", "emptiest_Rh_site_before_it_was_emptied": {"height_A": -1.03, "neighbours_A": {"O": [2.17, 2.79], "Rh": [2.56, 2.61, 2.63, 2.64, 2.65, 2.68, 2.69, 2.71, 2.79], "Si": [3.04]}, "next_atom_beyond_those_A": 3.39, "Voronoi_volume_A3": 13.6}, "nearest_atom_to_that_site_now_A": 2.41, "host_atoms_well_off_their_sites": 1, "over_the_lowest_form_eV": {"r²SCAN": 0.0}}, {"form": "B", "emptiest_Rh_site_before_it_was_emptied": {"height_A": -1.03, "neighbours_A": {"O": [2.17, 2.79], "Rh": [2.56, 2.61, 2.63, 2.64, 2.65, 2.68, 2.69, 2.71, 2.79], "Si": [3.04]}, "next_atom_beyond_those_A": 3.39, "Voronoi_volume_A3": 13.6}, "nearest_atom_to_that_site_now_A": 2.34, "over_the_lowest_form_eV": {"r²SCAN": 0.05}}, {"form": "C", "emptiest_Rh_site_before_it_was_emptied": {"height_A": 1.38, "neighbours_A": {"O": [1.97, 2.06, 2.07, 2.1]}, "next_atom_beyond_those_A": 2.46, "Voronoi_volume_A3": 12.4}, "nearest_atom_to_that_site_now_A": 1.5, "host_atoms_well_off_their_sites": 1, "over_the_lowest_form_eV": {"r²SCAN": 0.13}}, {"form": "D", "emptiest_Rh_site_before_it_was_emptied": {"height_A": -1.0, "neighbours_A": {"O": [2.17]}, "next_atom_beyond_those_A": 2.61, "Voronoi_volume_A3": 13.4}, "nearest_atom_to_that_site_now_A": 2.06, "host_atoms_well_off_their_sites": 1, "over_the_lowest_form_eV": {"r²SCAN": 0.22}}, {"form": "E", "emptiest_Rh_site_before_it_was_emptied": {"height_A": -0.91, "neighbours_A": {"O": [2.27], "Rh": [2.61, 2.64, 2.65, 2.65, 2.69, 2.7, 2.74, 2.77, 2.79]}, "next_atom_beyond_those_A": 3.1, "Voronoi_volume_A3": 14.9}, "nearest_atom_to_that_site_now_A": 2.54, "over_the_lowest_form_eV": {"r²SCAN": 0.26}}, {"form": "F", "emptiest_Rh_site_before_it_was_emptied": {"height_A": -0.96, "neighbours_A": {"O": [2.27, 3.02], "Rh": [2.61, 2.63, 2.64, 2.65, 2.66, 2.68, 2.71, 2.72, 2.75]}, "next_atom_beyond_those_A": 3.48, "Voronoi_volume_A3": 14.5}, "nearest_atom_to_that_site_now_A": 2.28, "host_atoms_well_off_their_sites": 1, "over_the_lowest_form_eV": {"r²SCAN": 0.37}}, {"form": "G", "emptiest_Rh_site_before_it_was_emptied": {"height_A": -0.96, "neighbours_A": {"O": [2.27, 3.02], "Rh": [2.61, 2.63, 2.64, 2.65, 2.66, 2.68, 2.71, 2.72, 2.75]}, "next_atom_beyond_those_A": 3.48, "Voronoi_volume_A3": 14.5}, "nearest_atom_to_that_site_now_A": 2.31, "over_the_lowest_form_eV": {"r²SCAN": 0.43}}, {"form": "H", "emptiest_Rh_site_before_it_was_emptied": {"height_A": -1.0, "neighbours_A": {"O": [2.17]}, "next_atom_beyond_those_A": 2.61, "Voronoi_volume_A3": 13.4}, "nearest_atom_to_that_site_now_A": 2.5, "host_atoms_well_off_their_sites": 2, "over_the_lowest_form_eV": {"r²SCAN": 0.44}}, {"form": "I", "emptiest_Rh_site_before_it_was_emptied": {"height_A": -0.89, "neighbours_A": {"O": [2.19, 2.89], "Rh": [2.62, 2.62, 2.63, 2.66, 2.68, 2.73, 2.73, 2.77, 2.77], "Si": [2.95]}, "next_atom_beyond_those_A": 3.57, "Voronoi_volume_A3": 13.7}, "nearest_atom_to_that_site_now_A": 2.26, "host_atoms_well_off_their_sites": 1, "over_the_lowest_form_eV": {"r²SCAN": 0.54}}, {"form": "J", "emptiest_Rh_site_before_it_was_emptied": {"height_A": -0.89, "neighbours_A": {"O": [2.19, 2.89], "Rh": [2.62, 2.62, 2.63, 2.66, 2.68, 2.73, 2.73, 2.77, 2.77], "Si": [2.95]}, "next_atom_beyond_those_A": 3.57, "Voronoi_volume_A3": 13.7}, "nearest_atom_to_that_site_now_A": 2.26, "over_the_lowest_form_eV": {"r²SCAN": 0.63}}, {"form": "K", "emptiest_Rh_site_before_it_was_emptied": {"height_A": -0.92, "neighbours_A": {"O": [2.27], "Rh": [2.61, 2.65, 2.67, 2.67, 2.68, 2.7, 2.71, 2.73, 2.77]}, "next_atom_beyond_those_A": 3.11, "Voronoi_volume_A3": 14.8}, "nearest_atom_to_that_site_now_A": 2.52, "host_atoms_well_off_their_sites": 2, "over_the_lowest_form_eV": {"r²SCAN": 0.64}}], "main_hops": [{"hop": 1, "between_forms": ["G", "J"], "atoms_that_move_A": [["Rh", 2.45]], "Rh_at_the_top": {"height_A": -0.81, "neighbours_A": {"O": [2.11], "Rh": [2.38, 2.53, 2.53]}, "next_atom_beyond_those_A": 2.83, "Voronoi_volume_A3": 17.3, "Bader_charge_e": 0.34, "moment_muB": 0.77}, "top_over_its_two_ends_eV": {"r²SCAN": [0.92, 0.71]}, "top_over_the_lowest_form_eV": {"r²SCAN": 1.34}}, {"hop": 2, "between_forms": ["A", "D"], "atoms_that_move_A": [["Rh", 2.62]], "Rh_at_the_top": {"height_A": -1.11, "neighbours_A": {"O": [2.09, 2.56], "Rh": [2.41, 2.44, 2.51, 2.58, 2.72]}, "next_atom_beyond_those_A": 2.94, "Voronoi_volume_A3": 15.7, "Bader_charge_e": 0.31}, "top_over_its_two_ends_eV": {"r²SCAN": [1.52, 1.3]}, "top_over_the_lowest_form_eV": {"r²SCAN": 1.52}}, {"hop": 3, "between_forms": ["A", "F"], "atoms_that_move_A": [["Rh", 2.48]], "Rh_at_the_top": {"height_A": -1.13, "neighbours_A": {"O": [2.01], "Rh": [2.39, 2.39, 2.52, 2.66, 2.75]}, "next_atom_beyond_those_A": 3.02, "Voronoi_volume_A3": 15.8, "Bader_charge_e": 0.31}, "top_over_its_two_ends_eV": {"r²SCAN": [1.55, 1.18]}, "top_over_the_lowest_form_eV": {"r²SCAN": 1.55}}, {"hop": 4, "between_forms": ["K", "I"], "atoms_that_move_A": [["Rh", 2.84]], "Rh_at_the_top": {"height_A": -1.04, "neighbours_A": {"O": [2.32], "Rh": [2.47, 2.49, 2.62, 2.62, 2.87, 2.98]}, "next_atom_beyond_those_A": 3.26, "Voronoi_volume_A3": 17.2, "Bader_charge_e": 0.28, "moment_muB": 0.99}, "top_over_its_two_ends_eV": {"r²SCAN": [1.14, 1.24]}}], "lowest_route_along_[-101]": {"hops_in_a_repeat": 8, "repeat_A": {"[-101]": 6.72, "[1-21]": 6.98}, "highest_hop": 4}, "lowest_route_along_[1-21]": {"hops_in_a_repeat": 8, "repeat_A": {"[-101]": 6.72, "[1-21]": 6.98}, "highest_hop": 4}}, {"defect": "the Rh interstitial", "searched": {"PET-MAD": {"starts": 284, "forms": 49, "paths": 469}, "r²SCAN": {"forms": 13, "paths": 7, "further_tops_looked_at": 7}}, "forms": [{"form": "A", "Rh_atom_farthest_off_a_site": {"height_A": 1.01, "neighbours_A": {"O": [1.98, 2.01]}, "next_atom_beyond_those_A": 2.22, "Voronoi_volume_A3": 12.9, "from_the_nearest_Rh_site_A": 2.24, "Bader_charge_e": 0.64}, "host_atoms_well_off_their_sites": 2, "over_the_lowest_form_eV": {"r²SCAN": 0.0}}, {"form": "B", "Rh_atom_farthest_off_a_site": {"height_A": 1.0, "neighbours_A": {"O": [1.98, 2.01]}, "next_atom_beyond_those_A": 2.22, "Voronoi_volume_A3": 12.7, "from_the_nearest_Rh_site_A": 2.25, "Bader_charge_e": 0.65}, "host_atoms_well_off_their_sites": 2, "over_the_lowest_form_eV": {"r²SCAN": 0.05}}, {"form": "C", "Rh_atom_farthest_off_a_site": {"height_A": 1.06, "neighbours_A": {"O": [1.96, 1.99]}, "next_atom_beyond_those_A": 2.47, "Voronoi_volume_A3": 12.8, "from_the_nearest_Rh_site_A": 2.42, "Bader_charge_e": 0.61}, "host_atoms_well_off_their_sites": 3, "over_the_lowest_form_eV": {"r²SCAN": 0.17}}, {"form": "D", "Rh_atom_farthest_off_a_site": {"height_A": 1.03, "neighbours_A": {"O": [1.93, 1.98]}, "next_atom_beyond_those_A": 2.5, "Voronoi_volume_A3": 12.8, "from_the_nearest_Rh_site_A": 2.39, "Bader_charge_e": 0.64}, "host_atoms_well_off_their_sites": 1, "over_the_lowest_form_eV": {"r²SCAN": 0.2}}, {"form": "E", "Rh_atom_farthest_off_a_site": {"height_A": 1.03, "neighbours_A": {"O": [1.94, 1.98]}, "next_atom_beyond_those_A": 2.52, "Voronoi_volume_A3": 13.1, "from_the_nearest_Rh_site_A": 2.41, "Bader_charge_e": 0.61}, "host_atoms_well_off_their_sites": 1, "over_the_lowest_form_eV": {"r²SCAN": 0.23}}, {"form": "F", "Rh_atom_farthest_off_a_site": {"height_A": 0.98, "neighbours_A": {"O": [2.04, 2.06]}, "next_atom_beyond_those_A": 2.34, "Voronoi_volume_A3": 14.0, "from_the_nearest_Rh_site_A": 2.12, "Bader_charge_e": 0.64, "moment_muB": 0.48}, "host_atoms_well_off_their_sites": 4, "over_the_lowest_form_eV": {"r²SCAN": 0.4}}, {"form": "G", "Rh_atom_farthest_off_a_site": {"height_A": 1.41, "neighbours_A": {"O": [1.98, 2.03, 2.07, 2.07]}, "next_atom_beyond_those_A": 2.55, "Voronoi_volume_A3": 12.3, "from_the_nearest_Rh_site_A": 2.59, "Bader_charge_e": 0.85}, "host_atoms_well_off_their_sites": 2, "over_the_lowest_form_eV": {"r²SCAN": 0.46}}, {"form": "H", "Rh_atom_farthest_off_a_site": {"height_A": 1.42, "neighbours_A": {"O": [1.97, 2.03, 2.06, 2.07]}, "next_atom_beyond_those_A": 2.56, "Voronoi_volume_A3": 12.3, "from_the_nearest_Rh_site_A": 2.56, "Bader_charge_e": 0.85}, "host_atoms_well_off_their_sites": 2, "over_the_lowest_form_eV": {"r²SCAN": 0.47}}, {"form": "I", "Rh_atom_farthest_off_a_site": {"height_A": 0.92, "neighbours_A": {"O": [1.93, 1.98]}, "next_atom_beyond_those_A": 2.39, "Voronoi_volume_A3": 12.3, "from_the_nearest_Rh_site_A": 2.31, "Bader_charge_e": 0.66}, "host_atoms_well_off_their_sites": 4, "over_the_lowest_form_eV": {"r²SCAN": 0.59}}, {"form": "J", "Rh_atom_farthest_off_a_site": {"height_A": 0.8, "neighbours_A": {"O": [1.98, 2.01, 2.3], "Rh": [2.38, 2.4]}, "next_atom_beyond_those_A": 2.83, "Voronoi_volume_A3": 12.2, "from_the_nearest_Rh_site_A": 1.98, "Bader_charge_e": 0.73, "moment_muB": 0.22}, "host_atoms_well_off_their_sites": 3, "over_the_lowest_form_eV": {"r²SCAN": 0.84}}, {"form": "K", "Rh_atom_farthest_off_a_site": {"height_A": 1.07, "neighbours_A": {"O": [1.94, 2.03]}, "next_atom_beyond_those_A": 2.4, "Voronoi_volume_A3": 13.3, "from_the_nearest_Rh_site_A": 2.47, "Bader_charge_e": 0.65}, "host_atoms_well_off_their_sites": 2, "over_the_lowest_form_eV": {"r²SCAN": 0.86}}], "formation_energy_eV": {"r²SCAN": 0.81, "PBEsol": 1.12, "RPBE": 1.1}, "main_hops": [{"hop": 1, "between_forms": ["F", "J"], "atoms_that_move_A": [["Rh", 1.55], ["O", 1.15], ["O", 0.85]], "Rh_at_the_top": {"height_A": 0.8, "neighbours_A": {"O": [2.01, 2.3], "Rh": [2.38, 2.4]}, "next_atom_beyond_those_A": 2.83, "Voronoi_volume_A3": 12.2, "Bader_charge_e": 0.73, "moment_muB": 0.22}, "top": "Its higher end, as no barrier was found between the two.", "top_over_its_two_ends_eV": {"r²SCAN": [0.45, 0.0]}, "top_over_the_lowest_form_eV": {"r²SCAN": 0.84}}, {"hop": 2, "between_forms": ["K", "A"], "atoms_that_move_A": [["Rh", 2.89]], "Rh_at_the_top": {"height_A": 0.99, "neighbours_A": {"O": [1.94, 2.23, 2.31], "Rh": [2.49, 2.52, 2.58]}, "next_atom_beyond_those_A": 2.82, "Voronoi_volume_A3": 14.4, "Bader_charge_e": 0.64, "moment_muB": 1.33}, "top_over_its_two_ends_eV": {"r²SCAN": [0.81, 1.67]}, "top_over_the_lowest_form_eV": {"r²SCAN": 1.67}}, {"hop": 3, "between_forms": ["J", "I"], "atoms_that_move_A": [["Rh", 3.07]], "Rh_at_the_top": {"height_A": 1.06, "neighbours_A": {"O": [1.96, 2.0]}, "next_atom_beyond_those_A": 2.26, "Voronoi_volume_A3": 14.3, "Bader_charge_e": 0.65, "moment_muB": 0.67}, "top_over_its_two_ends_eV": {"r²SCAN": [1.08, 1.34]}, "top_over_the_lowest_form_eV": {"r²SCAN": 1.93}}, {"hop": 4, "between_forms": ["G", "I"], "atoms_that_move_A": [["Rh"], ["O", 0.92]], "Rh_at_the_top": {"height_A": 1.39, "neighbours_A": {"O": [1.93, 2.1]}, "next_atom_beyond_those_A": 2.46, "Voronoi_volume_A3": 13.3, "Bader_charge_e": 0.84, "moment_muB": 0.23}, "top_over_its_two_ends_eV": {"r²SCAN": [1.57, 1.45]}, "top_over_the_lowest_form_eV": {"r²SCAN": 2.04}}], "lowest_route_along_[-101]": {"hops_in_a_repeat": 6, "repeat_A": {"[-101]": 9.41, "[1-21]": 2.33}, "highest_hop": 4, "migration_barrier_eV": {"r²SCAN": 2.04, "PBEsol": 2.16, "RPBE": 1.83}}, "lowest_route_along_[1-21]": {"hops_in_a_repeat": 6, "repeat_A": {"[-101]": 9.41, "[1-21]": 2.33}, "highest_hop": 4, "migration_barrier_eV": {"r²SCAN": 2.04, "PBEsol": 2.16, "RPBE": 1.83}}}], "result": {"in the perfect crystal": {"carried_in_r²SCAN_by": "the Rh vacancy", "activation_energy_eV": {"r²SCAN": 3.7, "PBEsol": 4.07, "RPBE": 3.44}}, "along [-101]": {"carried_in_r²SCAN_by": "the Rh vacancy", "activation_energy_eV": {"r²SCAN": 2.13, "PBEsol": 2.43, "RPBE": 1.74}}, "along [1-21]": {"carried_in_r²SCAN_by": "the Rh vacancy", "activation_energy_eV": {"r²SCAN": 2.13, "PBEsol": 2.43, "RPBE": 1.74}}, "easiest_direction_less_the_perfect_crystal_eV": {"r²SCAN": -1.57, "PBEsol": -1.64, "RPBE": -1.7}, "agreement": "The methods agree on the sign. In r²SCAN, PBEsol and RPBE the activation energy is lower along the interface. They span 0.13 eV, or 8% of the largest.", "log10_rates": {"about": "The common logarithm of (kT/h) exp(−E/kT), per second, with that activation energy as E. The prefactor is assumed, and entropies and correlation are left out, so it may be off by a few powers of ten.", "at_100_C": {"easiest direction": {"r²SCAN": -15.9, "PBEsol": -19.9, "RPBE": -10.6, "spread": 9.3}, "perfect crystal": {"r²SCAN": -37.1, "PBEsol": -42.1, "RPBE": -33.6, "spread": 8.5}}, "at_400_C": {"easiest direction": {"r²SCAN": -2.8, "PBEsol": -5.0, "RPBE": 0.1, "spread": 5.1}, "perfect crystal": {"r²SCAN": -14.6, "PBEsol": -17.3, "RPBE": -12.6, "spread": 4.7}}}}, "structures": {"of": "the Rh vacancy, at the interface, relaxed in r²SCAN", "cell_A": [[9.4058, 2.3273, 0.0], [-6.7184, 6.982, 0.0], [1.2485, 0.1723, 25.9086]], "interface_at_z_A": 12.95, "symbols": "Si Si Si Si O O O O O O O O Rh Rh Rh Rh Rh Rh Rh Rh Rh Rh Rh Rh Rh O O O O O O O O Si Si Si Si O O O O O O O O Si Si Si Si O O O O O O O O Si Si Si Si O O O O O O O O Si Si Si Si O O O O O O O O Rh Rh Rh Rh Rh Rh Rh Rh Rh Rh Rh Rh Rh Rh Rh Rh Rh Rh Rh Rh Rh Rh Rh Rh Rh Rh Rh Rh Rh Rh Rh Rh Rh Rh Rh Rh Rh Rh Rh Rh Rh Rh Rh Rh Rh Rh Rh Rh Rh Rh Rh Rh Rh Rh Rh Rh Rh Rh Rh Rh Rh Rh Rh Rh Rh Rh Rh Rh Rh Rh Rh Rh Rh Rh Rh Rh Rh Rh", "lowest_form_A": [[6.76, 2.8, 22.11], [3.54, 5.82, 22.06], [2.09, 1.31, 22.21], [-1.37, 5.14, 22.06], [6.55, 1.61, 23.21], [3.37, 4.38, 22.75], [-4.51, 6.91, 23.08], [-1.42, 3.8, 22.94], [-1.53, 6.42, 23.09], [1.36, 2.38, 23.24], [3.61, 6.9, 23.31], [6.4, 4.16, 22.87], [-2.98, 6.44, 24.56], [2.43, 1.87, 24.94], [1.06, 4.14, 24.84], [-0.33, 6.39, 24.82], [5.12, 1.81, 24.82], [3.71, 4.15, 24.73], [2.33, 6.46, 24.86], [1.05, 8.77, 24.84], [6.4, 4.16, 24.82], [5.03, 6.44, 24.83], [3.72, 8.83, 24.82], [-0.25, 1.8, 24.83], [-1.66, 4.07, 24.86], [5.37, 1.38, 13.77], [1.21, 3.99, 13.76], [9.44, 1.81, 14.0], [5.44, 5.98, 13.62], [0.47, 6.51, 14.11], [3.97, 3.52, 13.54], [-3.64, 6.22, 14.21], [7.98, 4.09, 13.96], [1.22, 5.25, 14.82], [4.49, 2.46, 14.65], [-3.6, 4.68, 14.8], [8.9, 3.08, 14.83], [5.49, 3.18, 15.69], [2.69, 5.74, 15.28], [0.74, 1.6, 15.44], [-1.99, 4.67, 15.29], [0.44, 4.81, 16.17], [3.34, 1.71, 15.5], [5.02, 6.55, 16.12], [8.04, 2.53, 16.09], [6.58, 2.59, 16.74], [3.54, 6.08, 16.6], [2.01, 1.5, 16.42], [-1.06, 4.59, 16.68], [-0.59, 8.07, 17.16], [3.57, 4.77, 17.53], [-4.76, 7.07, 17.21], [-1.27, 3.14, 17.31], [-1.47, 5.74, 17.75], [1.99, 2.65, 17.54], [3.01, 7.32, 17.5], [6.59, 3.5, 18.07], [-0.96, 7.14, 18.42], [2.65, 3.81, 18.44], [3.77, 8.52, 18.28], [7.3, 4.85, 18.56], [-2.14, 7.8, 19.3], [1.44, 4.61, 19.15], [9.31, 2.37, 19.0], [6.19, 5.91, 18.98], [0.33, 6.92, 19.38], [3.6, 3.23, 19.59], [4.76, 8.0, 19.44], [-1.1, 2.28, 19.8], [1.06, 5.75, 20.22], [4.38, 2.05, 20.35], [5.68, 6.89, 20.15], [9.11, 3.3, 20.32], [5.82, 2.58, 20.82], [2.36, 6.27, 21.02], [1.17, 1.29, 20.88], [-2.49, 5.28, 20.91], [0.06, 5.18, 21.33], [3.57, 1.61, 21.67], [4.89, 6.0, 21.22], [8.28, 2.65, 21.54], [-2.92, 5.53, 1.05], [2.51, 0.88, 1.05], [1.16, 3.21, 1.11], [-0.21, 5.52, 1.03], [-1.54, 7.84, 1.12], [3.83, 3.21, 1.04], [2.48, 5.52, 1.12], [1.16, 7.87, 1.05], [6.53, 3.22, 1.04], [5.15, 5.53, 1.05], [3.85, 7.86, 1.06], [-0.19, 0.86, 1.11], [-1.56, 3.21, 1.11], [-1.55, 4.74, 3.29], [-2.87, 7.07, 3.29], [2.5, 2.41, 3.26], [1.15, 4.75, 3.28], [-0.2, 7.06, 3.26], [5.19, 2.41, 3.28], [3.84, 4.74, 3.26], [2.49, 7.07, 3.29], [7.87, 2.41, 3.25], [6.53, 4.74, 3.28], [-4.22, 4.76, 3.24], [-5.56, 7.07, 3.26], [-0.19, 2.42, 3.28], [-0.18, 3.97, 5.48], [-1.53, 6.3, 5.47], [3.84, 1.65, 5.49], [2.51, 3.98, 5.46], [1.17, 6.31, 5.47], [6.53, 1.65, 5.47], [5.19, 3.98, 5.46], [3.84, 6.3, 5.48], [2.5, 8.63, 5.47], [7.87, 3.97, 5.48], [-2.88, 3.98, 5.47], [-4.22, 6.3, 5.47], [1.16, 1.65, 5.47], [1.16, 3.21, 7.67], [-0.17, 5.54, 7.64], [-1.53, 7.86, 7.69], [3.85, 3.2, 7.68], [2.51, 5.53, 7.71], [1.17, 7.87, 7.67], [6.54, 3.2, 7.67], [5.2, 5.54, 7.65], [3.85, 7.87, 7.69], [-0.18, 0.88, 7.66], [-1.5, 3.2, 7.66], [-2.86, 5.53, 7.67], [2.5, 0.88, 7.68], [2.53, 2.42, 9.89], [1.19, 4.76, 9.9], [-0.19, 7.08, 9.83], [5.16, 2.42, 9.88], [3.84, 4.74, 9.87], [2.52, 7.07, 9.94], [7.87, 2.39, 9.91], [6.53, 4.72, 9.85], [5.2, 7.09, 9.83], [-5.54, 7.08, 9.91], [-0.19, 2.4, 9.86], [-1.5, 4.7, 9.86], [-2.88, 7.11, 9.87], [2.5, 4.04, 12.14], [1.11, 6.4, 12.07], [6.42, 1.65, 12.0], [5.23, 3.96, 11.95], [3.9, 6.38, 12.04], [2.53, 8.65, 12.06], [7.88, 3.99, 12.01], [-2.83, 3.98, 11.94], [-4.18, 6.38, 12.08], [1.2, 1.65, 11.96], [-0.15, 3.98, 12.02], [-1.54, 6.26, 11.88], [-1.57, 6.49, 14.31]], "top_of_the_easiest_route_A": [[6.76, 2.8, 22.11], [3.54, 5.82, 22.06], [2.09, 1.31, 22.21], [-1.37, 5.14, 22.06], [6.55, 1.61, 23.21], [3.37, 4.38, 22.75], [-4.51, 6.91, 23.08], [-1.42, 3.8, 22.94], [-1.53, 6.42, 23.09], [1.36, 2.38, 23.24], [3.61, 6.9, 23.31], [6.4, 4.16, 22.87], [-2.98, 6.44, 24.56], [2.43, 1.87, 24.94], [1.06, 4.14, 24.84], [-0.33, 6.39, 24.82], [5.12, 1.81, 24.82], [3.71, 4.15, 24.73], [2.33, 6.46, 24.86], [1.05, 8.77, 24.84], [6.4, 4.16, 24.82], [5.03, 6.44, 24.83], [3.72, 8.83, 24.82], [-0.25, 1.8, 24.83], [-1.66, 4.07, 24.86], [4.68, 1.5, 13.78], [1.22, 5.16, 13.32], [9.32, 1.75, 13.92], [5.63, 5.66, 13.6], [-0.03, 7.1, 14.56], [3.28, 3.64, 14.44], [-3.92, 5.96, 14.13], [8.17, 4.18, 13.95], [0.96, 5.87, 14.8], [4.24, 2.5, 15.02], [-3.7, 4.44, 14.76], [9.0, 3.07, 14.8], [5.59, 3.08, 15.67], [2.4, 6.29, 15.39], [0.96, 1.46, 15.36], [-2.14, 4.72, 15.32], [0.35, 4.8, 15.89], [3.5, 1.5, 16.08], [4.88, 6.32, 16.05], [8.17, 2.62, 16.11], [6.7, 2.59, 16.75], [3.39, 6.03, 16.62], [1.97, 1.34, 16.6], [-1.08, 4.64, 16.6], [-0.38, 8.1, 17.26], [3.28, 4.55, 17.26], [-4.91, 6.87, 17.28], [-1.24, 3.21, 17.29], [-1.41, 5.8, 17.69], [1.74, 2.47, 17.74], [3.07, 7.06, 17.82], [6.62, 3.58, 18.02], [-0.92, 7.16, 18.44], [2.51, 3.71, 18.42], [3.71, 8.4, 18.45], [7.33, 4.92, 18.54], [-2.14, 7.84, 19.26], [1.4, 4.6, 19.16], [9.23, 2.3, 19.08], [6.19, 5.96, 18.97], [0.29, 6.91, 19.48], [3.59, 3.25, 19.52], [4.74, 8.04, 19.62], [-1.09, 2.31, 19.78], [1.06, 5.73, 20.26], [4.37, 2.08, 20.31], [5.69, 6.88, 20.19], [9.09, 3.32, 20.33], [5.81, 2.6, 20.82], [2.38, 6.26, 21.01], [1.16, 1.31, 20.88], [-2.46, 5.27, 20.89], [0.1, 5.15, 21.4], [3.56, 1.63, 21.64], [4.92, 5.96, 21.25], [8.28, 2.68, 21.57], [-2.92, 5.53, 1.05], [2.51, 0.88, 1.05], [1.16, 3.22, 1.11], [-0.21, 5.52, 1.03], [-1.54, 7.84, 1.12], [3.83, 3.21, 1.04], [2.48, 5.53, 1.11], [1.16, 7.87, 1.05], [6.52, 3.22, 1.04], [5.15, 5.54, 1.05], [3.85, 7.86, 1.06], [-0.19, 0.86, 1.11], [-1.56, 3.21, 1.11], [-1.55, 4.74, 3.28], [-2.87, 7.08, 3.28], [2.5, 2.42, 3.25], [1.15, 4.75, 3.27], [-0.2, 7.06, 3.26], [5.18, 2.42, 3.27], [3.84, 4.74, 3.25], [2.49, 7.07, 3.28], [7.86, 2.41, 3.24], [6.53, 4.74, 3.27], [-4.23, 4.76, 3.24], [-5.57, 7.07, 3.26], [-0.19, 2.42, 3.27], [-0.2, 3.98, 5.46], [-1.54, 6.3, 5.48], [3.85, 1.65, 5.48], [2.5, 3.97, 5.45], [1.16, 6.31, 5.45], [6.52, 1.66, 5.46], [5.18, 3.98, 5.46], [3.84, 6.3, 5.45], [2.5, 8.64, 5.45], [7.87, 3.98, 5.46], [-2.89, 3.97, 5.46], [-4.22, 6.31, 5.47], [1.16, 1.66, 5.47], [1.15, 3.22, 7.66], [-0.16, 5.55, 7.65], [-1.53, 7.87, 7.68], [3.83, 3.2, 7.68], [2.5, 5.53, 7.65], [1.14, 7.87, 7.63], [6.52, 3.21, 7.67], [5.18, 5.54, 7.64], [3.85, 7.87, 7.66], [-0.19, 0.89, 7.66], [-1.52, 3.21, 7.67], [-2.86, 5.54, 7.66], [2.5, 0.88, 7.67], [2.51, 2.47, 9.91], [1.21, 4.82, 9.89], [-0.17, 7.1, 9.87], [5.19, 2.49, 9.88], [3.85, 4.8, 9.82], [2.49, 7.15, 9.76], [7.87, 2.44, 9.88], [6.55, 4.77, 9.82], [5.18, 7.08, 9.85], [-5.54, 7.07, 9.87], [-0.17, 2.46, 9.86], [-1.5, 4.77, 9.85], [-2.87, 7.08, 9.84], [3.85, 1.63, 11.94], [2.86, 6.01, 11.91], [6.52, 1.68, 12.01], [2.54, 3.64, 12.62], [5.14, 4.09, 12.0], [2.52, 8.6, 11.97], [7.89, 4.0, 12.02], [-2.83, 3.98, 11.92], [-4.23, 6.24, 12.05], [1.15, 1.6, 11.98], [-0.09, 4.06, 12.0], [-1.53, 6.27, 11.95], [-1.95, 6.59, 14.37]]}, "notes_on_the_results": {"doubts": ["For the Rh interstitial, at the interface: the host can rebuild around it into a structure that is 0.08 eV lower in r²SCAN, at the relaxations' settings. That was set aside, so its forms here are only metastable, and a route through rebuilt ones might have a lower top."]}, "run_times": ["search for forms and paths on the learned potential PET-MAD, 2 runs (159 to 161 atoms): 8,771 to 10,123 s each on 16 vCPUs (AMD EPYC).", "r²SCAN relaxations of forms, paths and saddles in the DFT code, 55 runs (159 to 161 atoms): 202 to 12,215 s each on 16 vCPUs (AMD EPYC, Intel Xeon).", "search for forms and paths on the learned potential PET-MAD, 22 runs (107 to 161 atoms): 2 to 6,143 s each on 8 vCPUs (AMD EPYC, Intel Xeon).", "r²SCAN single point, with a search for lower electronic states, in the DFT code, 34 runs (107 to 161 atoms): 37 to 108 s each on one H200.", "PBEsol stresses of the perfect crystal, for its lattice, in the DFT code (1 atoms): 6 s on 16 vCPUs (AMD EPYC).", "PBEsol single point, with a search for lower electronic states, in the DFT code, 9 runs (107 to 161 atoms): 22 to 34 s each on one H200.", "RPBE stresses of the perfect crystal, for its lattice, in the DFT code (1 atoms): 5 s on 16 vCPUs (AMD EPYC).", "RPBE single point, with a search for lower electronic states, in the DFT code, 9 runs (107 to 161 atoms): 24 to 41 s each on one H200.", "r²SCAN single point, with a search for lower electronic states, in the DFT code, 3 runs (107 to 160 atoms): 40 to 69 s each on one H100.", "PBEsol single point, with a search for lower electronic states, in the DFT code, 3 runs (108 to 160 atoms): 22 to 29 s each on one H100.", "r²SCAN relaxations of forms, paths and saddles in the DFT code, 6 runs (107 to 109 atoms): 398 to 1,089 s each on 8 vCPUs (AMD EPYC).", "RPBE single point, with a search for lower electronic states, in the DFT code, 3 runs (107 to 109 atoms): 24 to 32 s each on one H100."]}